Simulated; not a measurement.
{"formula": "Sr(BF4)(PF6)", "space_group": "P-62m", "property": "relaxed structure and formation energy", "method": {"name": "r²SCAN", "program": "dft", "known_error": "On oxides and halides in our tests, it missed measured formation enthalpies by 0.07 eV per atom and volumes by 1% on average. Its competing phases and elements may have used one too. Put on one zero, their energies agreed within 0.13 meV per atom in nine of ten, but about one magnetic run in fifty ended in another state."}, "notes": ["A learned potential took the relaxation's first steps, and DFT finished it. No distortion of lower symmetry was looked for, except any that an order of spins or orbitals brings, so the crystal may be unstable against one.", "The hull is built from a list of measured and predicted phases of these elements, in the same method. Most of those were relaxed by a learned potential and then loosely by DFT, which in a few left the potential's cell as it was.", "A label such as Sr1 counts that element's sites, in the structure's order.", "Our list of phases has no other structure of this formula, so none was compared.", "The gap of a halide in r²SCAN is typically 25 to 35% too narrow, by our tests."], "values": {"formation_energy_eV_per_atom": -3.296, "energy_above_hull_meV_per_atom": 0, "cohesive_energy_eV_per_atom": 4.85, "band_gap_eV": 8.64, "gap_is_direct": true, "least_direct_gap_eV": 8.64, "density_g_per_cm3": 3.11, "volume_Å3_per_atom": 13.14, "magnetic_order": "none", "dimensions_of_bonding": 3, "is_polar": false, "nearest_neighbours_Å": {"B–F": 1.4, "P–F": 1.58, "Sr–F": 2.44}, "neighbours": {"Sr1": "9 F (6 at 2.47 and 3 at 2.80 Å) [SrF₉ tricapped trigonal prism]", "Sr2": "9 F (3 at 2.44 and 6 at 2.58 Å) [SrF₉ tricapped trigonal prism]", "B": "4 F at 1.40 Å", "P": "6 F (1 at 1.58, 1 at 1.61 and 4 at 1.63 Å)", "F1": "1 P at 1.58 Å", "F2 and F5": "1 P at 1.61 to 1.63 Å and 1 Sr at 2.58 to 2.80 Å", "F3 and F4": "1 B at 1.40 Å and 1 Sr at 2.44 to 2.47 Å"}, "lowest_mixture_of_other_formulas": [{"formula": "Sr(PF6)2", "space_group": "P-4m2", "share_of_atoms": 0.577, "formation_energy_eV_per_atom": -3.116, "structure_is_by_analogy": true}, {"formula": "Sr(BF4)2", "space_group": "Pbca", "share_of_atoms": 0.423, "formation_energy_eV_per_atom": -3.481}], "energy_above_that_mixture_meV_per_atom": -25}, "structure": {"cell": {"a": 10.005, "c": 5.909}, "sites": [["Sr", "1a", 0, 0, 0], ["Sr", "2d", "1/3", "2/3", 0.5], ["B", "3g", 0.2485, 0, 0.5], ["P", "3f", 0.5589, 0, 0], ["F", "3f", 0.4006, 0, 0], ["F", "3f", 0.7199, 0, 0], ["F", "6i", 0.1685, 0, 0.3064], ["F", "6k", 0.1312, 0.3955, 0.5], ["F", "12l", 0.1329, 0.6268, 0.1942]], "relaxed_in": "r²SCAN", "before_relaxation": {"source": "a guess, made by putting other elements into another crystal's structure, and relaxing or resizing it with learned potentials", "space_group": "P-62m", "cell": {"a": 10.004, "c": 5.916}, "sites": [["Sr", "1a", 0, 0, 0], ["Sr", "2d", "1/3", "2/3", 0.5], ["B", "3g", 0.2484, 0, 0.5], ["P", "3f", 0.5575, 0, 0], ["F", "3f", 0.3988, 0, 0], ["F", "3f", 0.7186, 0, 0], ["F", "6i", 0.1682, 0, 0.3067], ["F", "6k", 0.1313, 0.3954, 0.5], ["F", "12l", 0.1331, 0.6254, 0.1942]]}}, "notes_on_the_results": {"notes": ["Through its 9 F, Sr1 shares corners with 6 B and 3 P. Through its 9 F, Sr2 shares corners with 3 B and 6 P. Through its 4 F, B shares corners with 4 Sr. Through its 6 F, P shares corners with 5 Sr.", "The formation energy is relative to fcc Sr (ferromagnetic in r²SCAN, unlike the real metal; the moments lower that metal by about 8 meV per Sr atom), α-rhombohedral B, black P (measured enthalpies usually start from red P or else from white P, which lies higher) and F₂ molecules.", "The relaxed crystal is itself among the listed phases, one built by analogy with a form of BaBPF₁₀.", "No moments survive from a start with parallel spins.", "The band gap is direct, at Γ."]}, "run_times": {"relaxation_and_ground_state": ["The learned potential PET-MAD, first guess at the structure, which DFT may not use (39 atoms): 17 s on 4 vCPUs (AMD EPYC).", "r²SCAN single point, 2 runs (39 atoms): 16 s (112 k-points) and 23 s (36 k-points, spin-polarised) on 16 vCPUs (AMD EPYC).", "r²SCAN relaxation (39 atoms, 36 k-points, 4 steps): 17 s on 16 vCPUs (AMD EPYC).", "r²SCAN single point with band energies (39 atoms, 36 k-points, bands at 32 k-points): 29 s on 16 vCPUs (AMD EPYC).", "r²SCAN single point with band energies (39 atoms, 36 k-points, bands at 3 k-points): 40 s on 4 vCPUs (AMD EPYC).", "Together these used 26 vCPU-minutes."]}}